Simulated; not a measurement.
{"material": "Pnma TiSi(210) on R-3m B(01-12)", "family": "metals on semiconductors and insulators", "design": {"substrate": "B", "film": "TiSi", "fit": 1}, "method": "One abrupt interface between two stoichiometric slabs in vacuum, at 0 K, with the film strained to the substrate. Indices are on the axes of each space group's standard setting. Each crystal was relaxed beforehand in r²SCAN+rVV10 in VASP. The learned potential PET-MAD ranked its faces and endings, and with D3 chose the arrangement, and but for magnetic metals and some other magnets set the film's thinning and inner displacements and each slab's far face, which DFT holds as they are. r²SCAN+rVV10 in our DFT code (PAW, 480 eV, dipole correction) relaxed up to 6 Å on each side of the interface, and the same atoms of each slab alone, for up to three pairs of endings. The values are those of the pair with the highest work of separation less the cost of its two cuts, which is the potential's less what the bare slabs gain in DFT. Band edges are those of the unstrained bulk crystals in HSE06, plus any spin–orbit shift from r²SCAN in VASP, lined up by the atoms' potentials in each slab's middle, and followed to the interface along any field there.", "check_against_measurements": {"summary": "The barriers were compared with published measurements on 249 pairs, whatever face was measured and with a pair's two barriers related by its measured gap, and were 0.45 eV off for electrons and 0.53 for holes (root mean square), with the largest misses on wide gaps. Their differences between two substrates under one metal beat predicting none, though for electrons only narrowly without the gaps of over 5 eV, but those between two metals on one substrate didn't: they were 0.44 eV off against 0.38, though 70% of those measured at 0.2 eV or more had the right sign. The works were compared with those of 62 pairs, mostly from liquid drops on ceramics or glass and then raised by 28% (the median by which the solid metals' calculated surface energies exceed their liquids' measured surface tensions), and were 0.76 J/m² too high on average, most of all on nitrides, SiC and diamond, and their differences were worse than predicting none (1.04 against 0.54 J/m²). The dipole is unchecked. Where two metals' barriers were calculated to differ by 0.65 eV or more, the measured difference was typically a third of that, so a ranking of metals is the calculation's, and may not hold in real contacts. The 25 electron barriers that were calculated at 0.6 eV or less, with 1.5 eV or more for holes, were 0.5 eV too low on average. About a fifth of the library was added after this comparison: most of its magnets, ordered alloys and semimetals, every crystal of over 24 atoms, and those with Pr, Nd or a noble gas. Eleven electron barriers with those metals, seven of them Cr's, were then 0.77 eV off, or 0.43 without Cr on BN, which was 2.2 eV too low. Three more were stopped unfinished.", "properties": {"electron barrier": {"bar": "missed, with an error in a change of substrate of 0.63 eV, against a bar of 0.40 and 1.31 for predicting no change", "least_change_taken_as_resolved": "0.65 eV"}, "hole barrier": {"bar": "missed, with an error in a change of substrate of 0.80 eV, against a bar of 0.40 and 1.71 for predicting no change", "least_change_taken_as_resolved": "0.8 eV"}}, "failed": {"a barrier's change between two metals on one substrate": "an error of 0.44 eV, against a bar of 0.40 and 0.38 for predicting no change", "work of separation": "an error in a change of 1.04 J/m², against a bar of 0.45 and 0.54 for predicting no change"}}, "known_limit": "Against measurements of liquid metals on crystals with a gap, this method's works of separation did worse than predicting no change. They are those of ideal, clean faces, and can be many times the measured ones, above all on diamond, SiC and nitrides. Our DFT code often warns that a k-mesh, which is shifted off Γ, lacks the crystal's symmetry. For 107 bulk crystals with that warning, the HSE06 gaps were within 0.1 eV of VASP's. Its effect on the slabs is untested.", "warnings": ["Nothing tests how far the two crystals would react in time, or whether this interface could be grown. Other faces, endings or oxygen contents can give very different values."], "substrate": {"formula": "B", "space_group": "R-3m", "lattice_lengths_A": [4.896, 4.896, 12.508], "face": "(01-12)", "cells_in_the_ending": 1, "outer_planes_before_relaxing": "B, B₂ at 0.4 Å, B₂ at 1.0 Å, B₂ at 1.6 Å", "hse06_gap_eV": 2.05, "r2scan_rvv10_gap_without_spin_orbit_coupling_eV": 1.59, "spin_orbit_coupling_included": false, "bare_ionisation_energy_eV": 5.42, "bare_electron_affinity_eV": 3.37}, "film": {"formula": "TiSi", "space_group": "Pnma", "lattice_lengths_A": [6.5, 3.627, 4.988], "face": "(210)", "cells_in_the_ending": 1, "outer_planes_before_relaxing": "Ti₂Si₂, Ti₂Si₂ at 0.7 Å, Ti₂Si₂ at 2.5 Å", "on_the_relaxed_bare_face": "each element's outermost atom lies at a depth of 0.0 Å for Si and 0.4 Å for Ti", "note": "The lattice lengths are the unstrained crystal's, and the bare levels the strained film's.", "bare_work_function_eV": 4.49}, "fit": "1 cell of TiSi(210) on 2 of B(01-12), with [001] along [01-1-1], in 49.3 Å² and 160 atoms; the film is strained by +1.0% and +0.5% in the plane and −0.1% along its normal", "values": {"electron_barrier_eV": 1.31, "hole_barrier_eV": 0.74, "work_of_separation_J_per_m2": 3.27, "shortest_distance_across_A": 2.14, "interface_dipole_eV": -0.19}, "standard_errors": {}, "definitions": {"electron_barrier_eV": "The substrate's conduction edge less the Fermi level.", "hole_barrier_eV": "The Fermi level less the substrate's valence edge.", "work_of_separation_J_per_m2": "The energy to part the interface into two relaxed slabs, with the film still strained.", "shortest_distance_across_A": "The shortest distance between an atom of the substrate and one of the film.", "interface_dipole_eV": "How far joining raises the film's levels against the substrate's, from where a common vacuum level puts them."}, "search": ["the learned potential PET-MAD, with D3's dispersion, relaxed 32 placings, and has a work of separation of 3.96 J/m² for this one", "B ends, before relaxing and in one cell of its face, in B, B₂ at 0.4 Å, B₂ at 1.0 Å, B₂ at 1.6 Å", "TiSi ends, before relaxing and in one cell of its face, in Ti₂Si₂, Ti₂Si₂ at 0.7 Å, Ti₂Si₂ at 2.5 Å"], "other_endings": [], "bonding": "shortest distance across 2.14 Å (Si–B, the film's atom first); contacts within 1.17 times their covalent radii and 0.7 Å of both atoms' shortest: Si–B 8.1 per nm² at 2.14–2.22 Å, Ti–B 20.3 per nm² at 2.24–2.83 Å", "structure": {"cell_A": [[0.0, 5.037, 0.0], [-9.792, 0.0, 0.0], [0.0, 0.0, 43.2]], "symbols": "B B B B B B B B B B B B B B B B B B B B B B B B B B B B B B B B B B B B B B B B B B B B B B B B B B B B B B B B B B B B B B B B B B B B B B B B B B B B B B B B B B B B B B B B B B B B B B B B B B B B B B B B B B B B B B B B B B B B B B B B Si Si Ti Ti Ti Ti Si Si Si Si Ti Ti Ti Ti Si Si Si Si Ti Ti Ti Ti Si Si Si Si Ti Ti Ti Ti Si Si Si Si Ti Ti Ti Ti Si Si", "substrate_atoms": 120, "positions_from_the_learned_potential_A": [[-2.45, 2.43, 7.3], [-1.64, 3.79, 7.65], [-3.26, 3.79, 7.66], [-0.88, 2.33, 8.2], [-4.01, 2.33, 8.2], [-2.45, 1.38, 8.64], [-2.45, 4.8, 8.76], [-3.91, 3.83, 9.25], [-0.98, 3.83, 9.24], [-3.31, 2.27, 9.87], [-1.58, 2.27, 9.87], [-2.45, 3.78, 10.25], [-0.0, 4.81, 10.63], [-4.02, 1.28, 11.02], [-0.87, 1.28, 11.02], [-3.45, 4.74, 11.67], [-1.44, 4.74, 11.67], [-4.9, 3.77, 12.12], [-0.0, 2.11, 12.26], [-1.44, 1.14, 12.71], [-3.45, 1.14, 12.71], [-0.87, 4.61, 13.37], [-4.03, 4.61, 13.37], [-0.0, 1.1, 13.74], [-2.45, 2.11, 14.15], [-1.58, 3.64, 14.52], [-3.32, 3.64, 14.52], [-1.0, 2.08, 15.18], [-3.89, 2.08, 15.18], [-2.45, 1.11, 15.63], [-2.45, 4.49, 15.77], [-3.89, 3.52, 16.22], [-1.0, 3.52, 16.22], [-3.32, 1.95, 16.88], [-1.58, 1.95, 16.88], [-2.45, 3.48, 17.25], [-0.0, 4.49, 17.66], [-4.03, 0.98, 18.03], [-0.87, 0.98, 18.03], [-3.45, 4.46, 18.69], [-1.44, 4.46, 18.69], [-4.9, 3.49, 19.14], [-0.0, 1.83, 19.28], [-1.44, 0.86, 19.71], [-3.46, 0.86, 19.71], [-0.88, 4.32, 20.37], [-4.02, 4.31, 20.38], [-0.01, 0.79, 20.75], [-2.45, 1.82, 21.14], [-1.58, 3.33, 21.52], [-3.32, 3.33, 21.53], [-1.0, 1.76, 22.15], [-3.88, 1.74, 22.17], [-2.44, 0.81, 22.67], [-2.44, 4.2, 22.79], [-4.01, 3.22, 23.19], [-0.9, 3.24, 23.16], [-3.36, 1.71, 23.9], [-1.52, 1.73, 23.85], [-2.45, 3.22, 24.23], [-7.34, 2.43, 7.3], [-6.53, 3.79, 7.65], [-8.15, 3.79, 7.66], [-5.78, 2.33, 8.2], [-8.91, 2.33, 8.2], [-7.34, 1.38, 8.64], [-7.34, 4.8, 8.76], [-8.81, 3.83, 9.25], [-5.88, 3.83, 9.24], [-8.21, 2.27, 9.87], [-6.48, 2.27, 9.87], [-7.34, 3.78, 10.25], [-4.9, 4.81, 10.63], [-8.92, 1.28, 11.02], [-5.77, 1.28, 11.02], [-8.35, 4.74, 11.67], [-6.34, 4.74, 11.67], [-9.79, 3.77, 12.12], [-4.9, 2.11, 12.26], [-6.34, 1.14, 12.71], [-8.35, 1.14, 12.71], [-5.77, 4.61, 13.37], [-8.92, 4.61, 13.37], [-4.9, 1.1, 13.74], [-7.34, 2.11, 14.15], [-6.47, 3.64, 14.52], [-8.22, 3.64, 14.52], [-5.9, 2.08, 15.18], [-8.79, 2.08, 15.18], [-7.34, 1.11, 15.63], [-7.34, 4.49, 15.77], [-8.79, 3.52, 16.22], [-5.9, 3.52, 16.22], [-8.22, 1.95, 16.88], [-6.47, 1.95, 16.88], [-7.34, 3.48, 17.25], [-4.9, 4.49, 17.66], [-8.92, 0.98, 18.03], [-5.77, 0.98, 18.03], [-8.35, 4.46, 18.69], [-6.34, 4.46, 18.69], [-9.79, 3.49, 19.14], [-4.9, 1.83, 19.28], [-6.33, 0.86, 19.71], [-8.36, 0.86, 19.71], [-5.77, 4.32, 20.36], [-8.92, 4.32, 20.36], [-4.89, 0.78, 20.75], [-7.35, 1.81, 21.11], [-6.48, 3.32, 21.48], [-8.2, 3.34, 21.5], [-5.91, 1.75, 22.14], [-8.78, 1.77, 22.16], [-7.35, 0.79, 22.6], [-7.32, 4.18, 22.74], [-8.86, 3.28, 23.16], [-5.81, 3.23, 23.13], [-8.22, 1.72, 23.82], [-6.44, 1.65, 23.79], [-7.31, 3.2, 24.2], [-7.55, 3.92, 35.9], [-2.65, 2.89, 35.9], [-5.17, 2.76, 35.46], [-0.28, 4.05, 35.46], [-8.07, 1.49, 35.06], [-3.18, 0.28, 35.06], [-5.77, 0.3, 35.2], [-0.88, 1.48, 35.2], [-4.86, 4.0, 33.33], [-9.76, 2.81, 33.33], [-2.54, 2.8, 33.24], [-7.44, 4.01, 33.24], [-5.45, 1.52, 32.74], [-0.55, 0.25, 32.74], [-3.12, 0.38, 32.56], [-8.01, 1.39, 32.56], [-2.2, 3.94, 30.94], [-7.09, 2.87, 30.94], [-9.67, 2.78, 30.79], [-4.77, 4.02, 30.79], [-2.77, 1.5, 30.31], [-7.66, 0.27, 30.31], [-0.46, 0.35, 30.17], [-5.34, 1.42, 30.15], [-9.35, 3.89, 28.54], [-4.43, 2.91, 28.5], [-7.01, 2.76, 28.41], [-2.12, 4.07, 28.39], [-0.09, 1.46, 27.84], [-4.98, 0.33, 27.79], [-7.58, 0.25, 27.87], [-2.68, 1.47, 27.72], [-6.6, 3.99, 26.07], [-1.63, 2.9, 26.17], [-4.21, 2.99, 25.92], [-9.12, 3.89, 26.04], [-7.23, 1.54, 25.87], [-2.34, 0.2, 25.49], [-4.94, 0.64, 25.14], [-9.74, 1.21, 25.21]], "relaxed_positions_A": [[-2.45, 2.43, 7.3], [-1.64, 3.79, 7.65], [-3.26, 3.79, 7.66], [-0.88, 2.33, 8.2], [-4.01, 2.33, 8.2], [-2.45, 1.38, 8.64], [-2.45, 4.8, 8.76], [-3.91, 3.83, 9.25], [-0.98, 3.83, 9.24], [-3.31, 2.27, 9.87], [-1.58, 2.27, 9.87], [-2.45, 3.78, 10.25], [-0.0, 4.81, 10.63], [-4.02, 1.28, 11.02], [-0.87, 1.28, 11.02], [-3.45, 4.74, 11.67], [-1.44, 4.74, 11.67], [-4.9, 3.77, 12.12], [0.0, 2.11, 12.26], [-1.44, 1.14, 12.71], [-3.45, 1.14, 12.71], [-0.87, 4.61, 13.37], [-4.03, 4.61, 13.37], [0.0, 1.1, 13.74], [-2.45, 2.11, 14.15], [-1.58, 3.64, 14.52], [-3.32, 3.64, 14.52], [-1.0, 2.08, 15.18], [-3.89, 2.08, 15.18], [-2.45, 1.11, 15.63], [-2.45, 4.49, 15.77], [-3.89, 3.52, 16.22], [-1.0, 3.52, 16.22], [-3.32, 1.95, 16.88], [-1.58, 1.95, 16.88], [-2.45, 3.48, 17.25], [0.0, 4.49, 17.66], [-4.03, 0.98, 18.03], [-0.87, 0.98, 18.03], [-3.45, 4.46, 18.69], [-1.44, 4.46, 18.69], [-4.9, 3.49, 19.14], [0.0, 1.83, 19.28], [-1.45, 0.86, 19.72], [-3.45, 0.86, 19.73], [-0.87, 4.33, 20.38], [-4.03, 4.33, 20.39], [-0.01, 0.82, 20.75], [-2.45, 1.83, 21.18], [-1.58, 3.36, 21.55], [-3.32, 3.36, 21.56], [-1.01, 1.78, 22.17], [-3.88, 1.78, 22.2], [-2.43, 0.82, 22.69], [-2.43, 4.21, 22.82], [-3.99, 3.25, 23.24], [-0.89, 3.27, 23.19], [-3.34, 1.73, 23.93], [-1.52, 1.75, 23.88], [-2.44, 3.24, 24.27], [-7.34, 2.43, 7.3], [-6.53, 3.79, 7.65], [-8.15, 3.79, 7.66], [-5.78, 2.33, 8.2], [-8.91, 2.33, 8.2], [-7.34, 1.38, 8.64], [-7.34, 4.8, 8.76], [-8.81, 3.83, 9.25], [-5.88, 3.83, 9.24], [-8.21, 2.27, 9.87], [-6.48, 2.27, 9.87], [-7.34, 3.78, 10.25], [-4.9, 4.81, 10.63], [-8.92, 1.28, 11.02], [-5.77, 1.28, 11.02], [-8.35, 4.74, 11.67], [-6.34, 4.74, 11.67], [-9.79, 3.77, 12.12], [-4.9, 2.11, 12.26], [-6.34, 1.14, 12.71], [-8.35, 1.14, 12.71], [-5.77, 4.61, 13.37], [-8.92, 4.61, 13.37], [-4.9, 1.1, 13.74], [-7.34, 2.11, 14.15], [-6.47, 3.64, 14.52], [-8.22, 3.64, 14.52], [-5.9, 2.08, 15.18], [-8.79, 2.08, 15.18], [-7.34, 1.11, 15.63], [-7.34, 4.49, 15.77], [-8.79, 3.52, 16.22], [-5.9, 3.52, 16.22], [-8.22, 1.95, 16.88], [-6.47, 1.95, 16.88], [-7.34, 3.48, 17.25], [-4.9, 4.49, 17.66], [-8.92, 0.98, 18.03], [-5.77, 0.98, 18.03], [-8.35, 4.46, 18.69], [-6.34, 4.46, 18.69], [-9.79, 3.49, 19.14], [-4.9, 1.83, 19.28], [-6.34, 0.86, 19.72], [-8.35, 0.86, 19.72], [-5.77, 4.33, 20.37], [-8.92, 4.34, 20.38], [-4.89, 0.81, 20.76], [-7.35, 1.83, 21.15], [-6.47, 3.36, 21.52], [-8.2, 3.37, 21.52], [-5.9, 1.8, 22.16], [-8.79, 1.81, 22.19], [-7.35, 0.83, 22.63], [-7.32, 4.22, 22.77], [-8.85, 3.31, 23.19], [-5.82, 3.27, 23.18], [-8.23, 1.77, 23.85], [-6.44, 1.71, 23.83], [-7.34, 3.26, 24.23], [-7.62, 4.01, 36.01], [-2.72, 2.98, 36.01], [-5.24, 2.86, 35.58], [-0.35, 4.14, 35.57], [-8.15, 1.59, 35.17], [-3.25, 0.37, 35.17], [-5.84, 0.39, 35.32], [-0.95, 1.57, 35.31], [-4.93, 4.09, 33.44], [-9.83, 2.9, 33.44], [-2.61, 2.89, 33.35], [-7.51, 4.1, 33.35], [-5.52, 1.62, 32.85], [-0.62, 0.34, 32.85], [-3.19, 0.47, 32.67], [-8.08, 1.48, 32.67], [-2.27, 4.03, 31.05], [-7.16, 2.96, 31.06], [-9.74, 2.87, 30.91], [-4.84, 4.11, 30.91], [-2.84, 1.6, 30.43], [-7.74, 0.37, 30.43], [-0.52, 0.45, 30.27], [-5.41, 1.51, 30.26], [-9.37, 3.98, 28.66], [-4.46, 3.01, 28.62], [-7.03, 2.84, 28.49], [-2.16, 4.17, 28.48], [-0.08, 1.55, 27.93], [-4.97, 0.43, 27.93], [-7.58, 0.32, 27.95], [-2.69, 1.58, 27.84], [-6.57, 4.07, 26.15], [-1.62, 3.0, 26.26], [-4.21, 3.05, 26.05], [-9.09, 3.94, 26.15], [-7.22, 1.6, 25.92], [-2.36, 0.31, 25.65], [-4.92, 0.67, 25.23], [-9.74, 1.23, 25.26]], "largest_force_eV_per_A": 0.051}, "run_times": ["structure search with the learned potential PET-MAD and D3 (160 atoms): 456 s on 16 vCPUs (AMD EPYC).", "r²SCAN+rVV10 potentials and edges of a bulk crystal in our DFT code (12 atoms): 4 s on 16 vCPUs (AMD EPYC).", "HSE06 band edges of a bulk crystal in our DFT code (12 atoms): 7 s on 16 vCPUs (Intel Xeon).", "r²SCAN+rVV10 relaxation of a slab in our DFT code, 3 runs (40 to 160 atoms): 42 to 221 s each on 16 vCPUs (AMD EPYC).", "r²SCAN+rVV10 single point of a slab in our DFT code, 3 runs (40 to 160 atoms): 30 to 604 s each on 16 vCPUs (AMD EPYC, Intel Xeon)."]}